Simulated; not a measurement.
{"formula": "Nb3AtBr7", "space_group": "P3m1", "property": "a calculation that gave no result", "of": {"calculation": "a fit to the energies of spin orders", "settings": {"transition": "Néel"}}, "method": {"name": "a fit to the energies of spin orders, for the crystal as relaxed in r²SCAN+rVV10", "program": "The DFT code for the ground state"}, "notes": ["The remaining notes are on the crystal's structure and ground state.", "Nearly all the compounds of At from which the hull is built are copies of like elements' compounds, so a missing competing phase is likelier than usual.", "Spin–orbit coupling, left out unless a result names it, is strong in At. In our r²SCAN tests it raised four astatides' formation energies by 0.2 eV per At atom, lowered KAtF₄'s by as much, and narrowed the astatides' gaps by up to 0.9 eV.", "r²SCAN+rVV10 can choose the wrong magnetic order, or give one to a crystal that really has none."], "caution": "The crystal's structure or ground state is in some doubt; see the notes after the results.", "structure": {"cell": {"a": 7.153, "c": 7.057}, "sites": [["Nb", "3d", 0.1348, 0.8652, 0], ["At", "1a", 0, 0, 0.323], ["Br", "1b", "1/3", "2/3", 0.7963], ["Br", "3d", 0.502, 0.498, 0.1997], ["Br", "3d", 0.8325, 0.1675, 0.7532]], "relaxed_in": "r²SCAN+rVV10", "starting_structure": "a guess, made by putting other elements into another crystal's structure, with its cell estimated from like compounds, by learned potentials and a fit to DFT's volumes"}, "ground_state": {"method": "r²SCAN+rVV10", "program": "dft", "energy_above_hull_meV_per_atom": 14, "magnetic_order": "antiferromagnetic"}, "notes_on_the_results": {"notes": ["The calculation in r²SCAN+rVV10 gave no ordering temperature. The couplings were to be fitted to the energies of collinear orders. 12 runs were made, in cells of up to 22 atoms, of which 7 are left out, for moments that changed their sizes or directions. The k-meshes have 36 to 64 points. That leaves too few to fix the couplings, so there are no values. Spins that turn over or change size with their order don't follow a Heisenberg model.", "The remaining notes are on the crystal's structure and ground state.", "One compound that might be among its lowest competing phases, Nb₆At₁₁ (structure by analogy, space group Pccn, with 68 atoms in its primitive cell), went uncalculated, so the energy above the hull may be too low.", "Where a spin is spread over several atoms, as here, the gap in r²SCAN+rVV10 was typically about half of HSE06's in our tests."]}, "run_times": {"this_calculation": ["r²SCAN+rVV10 single point, 11 runs (spin-polarised): from 33 s (11 atoms, 4×4×4 k-mesh) to 3.3 min (22 atoms, 36 k-points) on 16 vCPUs (Intel Xeon), summing to 18 min.", "r²SCAN+rVV10 single point (11 atoms, 4×4×4 k-mesh, spin-polarised): 89 s on 4 vCPUs (Intel Xeon).", "Together these used 4.9 vCPU-hours."]}}